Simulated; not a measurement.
{"reaction": "WCl5 + HCOOH → W(HCOO)Cl4 + HCl", "what": "Protolysis in the gas: the HCOO of HCOOH takes the place of Cl on W, and that leaves with its H.", "abbreviations": {"HCOO": "formate"}, "about": "One reaction of two uncharged molecules in the gas. The first is a precursor for atomic layer or chemical vapour deposition, a fragment of one or the product of its earlier exchanges, and the other a co-reactant, etchant, by-product or radical that it may meet. Such reactions run where doses overlap, and are only analogues of those on a surface. The reaction was listed by rule, so the same pair may react faster in another way, and its molecules may never have been made. Each is taken as a monomer, though some, such as BH3 and many of Al's, dimerise. Formulas show which atoms are joined, and no multiple bonds.", "method": {"program": "PySCF 2.15.1, in Gaussian basis sets with density fitting. Elements beyond Kr have scalar-relativistic core potentials, and lighter ones no relativity.", "search": "The learned potential OrbMol-v2 searched each molecule's shapes, conformers and spins. It sought the path from random guesses with the bonds half made, and by drawing the free molecules together, and followed each saddle down on both sides. Isomers of one complex are taken to interconvert freely.", "structures": "The lowest few forms of each molecule and the lowest path's saddles were relaxed in ωB97X-D3(BJ), in def2-TZVP with def2-SVP on C and H. So were that path's intermediates, and the reactants' complex and the deepest one where the potential binds them by over 34 kJ/mol, in one whole spin. That functional also gave the harmonic vibrations (by finite differences), the dipoles, the Mayer bond orders and the Hirshfeld charges, whose free atoms are spherical, spin-restricted Hartree–Fock ones.", "energies": "Single points on those structures in def2-TZVPD, with no counterpoise correction. ωB97M-V is the main method, and each molecule has the spin that is lowest in it. Open shells are unrestricted, and so is a singlet saddle, pair's complex or molecule with a partly filled d shell, where ωB97X-D3(BJ) finds that lower. Those states were tested for stability only in that functional, from which the others start. The d⁰ molecules of Cr, Ru and Os were tested too, unless a doubt says otherwise, but are taken as open shells only where all four functionals prefer that by 8 kJ/mol or more, since exact exchange favours it. Other singlet molecules are restricted and untested. r²SCAN has no exact exchange, and usually puts barriers too low. Spin–orbit coupling is left out, but for the levels of free O, OH and halogen atoms, which are from separate first-order PBE0 runs in our DFT code.", "CCSD(T)": "On restricted Hartree–Fock orbitals with a frozen core, in def2-TZVPP, plus MP2's change on going to def2-QZVPP. It isn't extrapolated to a complete basis. Transition metals' outer s and p shells, and the d shells of Ga to Br and In to I, are correlated in these valence bases with no counterpoise correction, which overbinds their saddles and complexes (by up to 26 kJ/mol, or 39%, in a few tests in MP2).", "thermal_terms": "Ideal gases at 1 bar, of rigid rotors with unscaled harmonic vibrations, each in one conformer. The entropy of modes under about 100 cm⁻¹ is damped by Grimme's formula. All the methods share these terms.", "rates": "Transition-state theory from the free reactants over each saddle, with Eckart's tunnelling. That is in series with their meeting, as hard spheres 5 Å across, and with the products' parting, by detailed balance with such a meeting (or for a single product, with its falling apart at kT/h). They're forward rates, in the limit of high pressure, with any complex in a steady state. An error of 10 kJ/mol changes one eightfold at 300 °C. The shared entropies' error can be tenfold too, and isn't in the spread."}, "known_errors": ["Against measurements on small molecules, ωB97M-V missed three of our five marks. Its reaction enthalpies are off by 7 kJ/mol on average (8%) in 27 cases with no transition metal, which passed, and by 20 (24%) in 14 with one, which missed. Its 16 rates of abstraction are off threefold on average, which passed. Its 12 other rates are off twentyfold, and their changes between like cases by 106%, which missed. The worst are its only two of transition metals: Ti(NMe2)4 with NH3 is ten million times too slow, for no known reason, and Fe(CO)4 with H2, which changes spin, 20,000 times too fast. Its 20 activation energies are off by 7 kJ/mol (42%), which missed. In that order CCSD(T), which lacks that Ti case, is off by 6%, 16%, elevenfold, eightfold and 21%. Four more cases have no calculated rate. Nearly all the rates are of silanes and germanes, and none is of Mo, W, Ru, Rh or Ir, nor of an exchange between centres, a silylation, an addition to an oxo or a transfer of O.", "In 47 random cases with a rate, most of them small, a separate search from other random starts gave one over ten times higher in 1 (2%), by 300,000 times, and over ten times lower in 2.", "DFT refines only the potential's lowest saddle for a stage, unless that fails. "], "molecules": {"WCl5": {"spin": "doublet", "reacting_bonds": ["W–Cl 2.30 Å, order 1.10"], "charges_e": ["W +0.51"], "dipole_D": 0.77, "symmetry_number": 6}, "HCOOH": {"spin": "singlet", "reacting_bonds": ["H–O 0.97 Å, order 0.95"], "dipole_D": 1.52, "symmetry_number": 1}, "W(HCOO)Cl4": {"spin": "doublet", "reacting_bonds": ["W–O 2.12 Å, order 0.60; summed over that group's 2 donor atoms, 1.19"], "charges_e": ["W +0.55"], "dipole_D": 1.97, "symmetry_number": 2}, "HCl": {"spin": "singlet", "reacting_bonds": ["H–Cl 1.28 Å, order 0.99"], "dipole_D": 1.26, "symmetry_number": 1}}, "reaction_enthalpy_at_298_K_kJ_mol": {"ωB97M-V": -27.4, "PW6B95-D3(BJ)": -17.8, "PBE0-D3(BJ)": -12.9, "r²SCAN-D4": -26.6, "CCSD(T)": -32.4, "range": "19.5 kJ/mol, 83% of their mean size", "signs": "agree"}, "of_which_zero_point_kJ_mol": -9.7, "reaction_entropy_at_298_K_J_mol_K": -31.3, "ωB97M-V_reaction_free_energy_at_1_bar_kJ_mol": {"100 °C": -16.0, "200 °C": -13.4, "300 °C": -11.0, "400 °C": -8.8}, "paths": [{"whole_spin": "doublet", "tries": 192, "path": "The lowest found. A lower one may exist.", "stages": [{"saddle_between": "the reactants' complex and the products' complex, by descents in DFT", "imaginary_mode_cm-1": "94i", "enthalpy_over_the_free_reactants_at_298_K_kJ_mol": {"ωB97M-V": -1.3, "PW6B95-D3(BJ)": 7.2, "PBE0-D3(BJ)": 9.7, "r²SCAN-D4": 3.3, "range": "11.0 kJ/mol, of values near zero", "signs": "too near zero to tell"}, "of_which_zero_point_kJ_mol": -7.5, "entropy_at_298_K_J_mol_K": -148.7, "parting": ["W–Cl 2.74 Å, order 0.34", "H–O 4.19 Å, order 0.00"], "forming": ["W–O 1.86 Å, order 1.07; summed over that group's 2 donor atoms, 1.11", "H–Cl 1.29 Å, order 0.94"], "charge_on_the_first_reactants_atoms_e": -0.03, "spin_on_them": 1.01, "structure_Å": "W 0.00 0.00 0.00; Cl 1.97 1.00 -0.64; Cl 0.12 1.48 2.30; Cl -1.96 -0.93 0.88; Cl -1.22 1.81 -0.64; Cl -0.13 -1.22 -1.87; O 0.92 -1.14 1.15; C 0.73 -1.85 2.31; H 0.22 -2.81 2.09; O 1.09 -1.47 3.37; H -1.08 1.93 2.22"}], "lowest_complexes_found": [{"what": "the reactants' complex", "enthalpy_over_the_free_reactants_at_298_K_kJ_mol": {"ωB97M-V": -84.3, "PW6B95-D3(BJ)": -78.2, "PBE0-D3(BJ)": -82.0, "r²SCAN-D4": -85.4, "range": "7.2 kJ/mol, 9% of their mean size", "signs": "agree"}, "entropy_at_298_K_J_mol_K": -160.2, "parting": ["W–Cl 2.40 Å, order 0.83", "H–O 1.00 Å, order 0.85"], "forming": ["W–O 2.22 Å, order 0.37", "H–Cl 2.00 Å, order 0.18"], "charge_on_the_first_reactants_atoms_e": -0.17, "spin_on_them": 0.97}]}], "rates": {"°C": [100, 200, 300, 400], "log10_rate_constant_cm3_per_molecule_and_s": {"ωB97M-V": [-14.1, -13.9, -13.8, -13.7], "PW6B95-D3(BJ)": [-15.2, -14.9, -14.6, -14.4], "PBE0-D3(BJ)": [-15.6, -15.2, -14.8, -14.6], "r²SCAN-D4": [-14.7, -14.4, -14.2, -14.1], "range": [1.5, 1.3, 1.0, 0.9]}, "ωB97M-V_log10_chance_per_collision": [-4.6, -4.5, -4.5, -4.4], "ωB97M-V_limited_at_300_°C_by": "a saddle", "ωB97M-V_tunnelling_factor_at_the_highest_saddle": [1.0, 1.0, 1.0, 1.0]}, "doubts": ["An open 5d shell has strong spin–orbit coupling, which is left out, and can move these energies by tens of kJ/mol."], "run_times": ["search over shapes, conformers and spins, with the learned potential OrbMol-v2, 4 runs (2 to 9 atoms): 10 to 39 s each on 4 vCPUs (AMD EPYC).", "ωB97X-D3(BJ) relaxations and vibrations, and single points in four functionals, in PySCF (6 atoms): 1,793 s on 16 vCPUs (AMD EPYC).", "ωB97X-D3(BJ) relaxations and vibrations, and single points in four functionals, in PySCF, 2 runs (2 to 5 atoms): 8 to 63 s each on 4 vCPUs (AMD EPYC).", "ωB97X-D3(BJ) relaxations and vibrations, and single points in four functionals, in PySCF (9 atoms): 1,341 s on 8 vCPUs (AMD EPYC).", "search for a reaction's path, with the learned potential OrbMol-v2, 2 runs (11 atoms): 236 to 491 s each on 16 vCPUs (AMD EPYC).", "ωB97X-D3(BJ) saddle search and vibrations, and single points in four functionals, in PySCF (11 atoms): 7,118 s on 16 vCPUs (AMD EPYC).", "ωB97X-D3(BJ) relaxation of a complex, its vibrations, and single points in four functionals, in PySCF (11 atoms): 2,070 s on 16 vCPUs (AMD EPYC).", "CCSD(T) in a triple-zeta basis, and MP2 in that and a quadruple-zeta one, in PySCF (6 atoms): 5,439 s on 16 vCPUs (AMD EPYC).", "CCSD(T) in a triple-zeta basis, and MP2 in that and a quadruple-zeta one, in PySCF, 2 runs (2 to 5 atoms): 4 to 26 s each on 4 vCPUs (AMD EPYC).", "CCSD(T) in a triple-zeta basis, and MP2 in that and a quadruple-zeta one, in PySCF (9 atoms): 9,430 s on 32 vCPUs (AMD EPYC)."]}